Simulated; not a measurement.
{"material": "amorphous Si₅₅Al₂₉Y₁₆ oxide", "family": "silicate, aluminate and oxynitride glasses", "design": {"Al": 29, "Mg": 0, "Sr": 0, "La": 0, "Y": 16, "Sc": 0, "Ta": 0, "Ti": 0, "nitrogen": 0}, "nominal_atomic_percent": {"Si": 19.82, "Al": 10.45, "Y": 5.77, "O": 63.96}, "method": "One small cell of this glass, which a learned potential quenched from the melt. r²SCAN in the DFT code relaxed the atoms without spin, in a cell whose volume the potential had set, and HSE06 was run on the result. A gap lies between a cell's highest filled and lowest empty levels at Γ, so tail and defect states count. The formation energy is from the elements' crystals and O₂ and N₂ molecules, with no correction. The quench is many orders of magnitude faster than any real melt's, and the glass has no hydrogen or pores, so a deposited film may be denser or lighter. This composition may crystallise or unmix when it is really melted.", "check_against_measurements": "None of these values has been checked against measurements.", "atoms_in_the_cell": {"Al": 9, "O": 53, "Si": 16, "Y": 5}, "shows_crystalline_order": false, "formation_energy_ev_per_atom": -3.1, "r2scan_gap_ev": 4.201, "hse06_gap_ev": 5.285, "relaxation": {"converged": true, "steps": 8, "energy_change_ev": -0.121, "largest_force_left_ev_per_angstrom": 0.059}, "structure_from_the_learned_potential": {"cubic_cell_side_angstrom": 10.481, "positions_angstrom": {"Al": [[1.826, 6.127, 3.351], [7.401, 6.314, 1.425], [7.53, 10.186, 9.313], [1.446, 3.436, 5.583], [6.814, 2.55, 8.147], [10.381, 5.474, 0.617], [5.858, 10.298, 4.372], [1.139, 3.519, 8.695], [10.254, 8.941, 7.87]], "O": [[5.824, 9.883, 8.861], [6.713, 6.45, 10.263], [2.541, 8.467, 0.187], [0.922, 4.234, 7.073], [4.561, 3.724, 5.671], [5.787, 7.361, 2.114], [7.38, 9.889, 0.555], [2.661, 10.134, 5.141], [2.494, 7.509, 4.591], [7.151, 6.44, 7.672], [9.54, 1.022, 0.494], [5.947, 0.081, 2.67], [6.26, 2.84, 3.825], [4.413, 3.072, 1.847], [2.367, 4.928, 4.773], [0.694, 8.259, 2.16], [3.353, 6.118, 2.389], [0.713, 5.053, 2.223], [1.601, 2.628, 2.11], [7.753, 8.297, 5.837], [3.409, 5.725, 6.871], [8.614, 7.258, 2.347], [7.564, 0.157, 4.785], [0.111, 4.178, 9.918], [4.892, 5.968, 4.431], [3.068, 6.47, 9.287], [1.411, 8.005, 8.051], [2.845, 3.903, 9.003], [7.89, 1.396, 8.898], [4.009, 0.442, 10.316], [0.308, 3.38, 4.345], [5.18, 5.047, 8.612], [3.652, 0.266, 7.547], [1.166, 1.861, 9.44], [1.447, 0.146, 0.968], [6.971, 2.537, 1.35], [8.342, 8.849, 8.4], [9.84, 9.838, 6.37], [0.567, 6.825, 10.267], [2.429, 2.099, 6.006], [0.189, 6.757, 4.151], [9.697, 7.222, 7.179], [0.175, 9.906, 9.22], [9.421, 9.202, 3.842], [5.204, 2.061, 8.617], [6.849, 2.68, 6.422], [4.837, 8.919, 4.612], [7.419, 4.071, 8.916], [8.682, 5.19, 0.873], [4.881, 1.153, 5.32], [6.084, 5.0, 2.277], [3.084, 9.264, 2.623], [9.41, 2.847, 2.251]], "Si": [[3.334, 0.799, 6.055], [6.671, 5.544, 8.954], [8.687, 9.551, 5.282], [3.62, 5.225, 8.466], [9.895, 7.792, 3.128], [0.403, 0.615, 10.224], [3.272, 8.896, 4.264], [0.354, 3.396, 2.741], [5.714, 2.656, 5.326], [4.915, 6.162, 2.78], [8.123, 7.64, 7.283], [1.838, 7.474, 9.557], [1.881, 9.156, 1.504], [4.669, 0.549, 8.816], [3.91, 5.154, 5.4], [5.915, 3.305, 2.272]], "Y": [[5.34, 9.337, 1.015], [8.703, 3.082, 0.06], [8.07, 0.746, 2.217], [2.951, 2.278, 0.559], [1.117, 6.536, 6.302]]}}, "structure_relaxed_by_dft": {"cubic_cell_side_angstrom": 10.481, "positions_angstrom": {"Al": [[1.827, 6.118, 3.315], [7.418, 6.315, 1.426], [7.584, 10.22, 9.346], [1.477, 3.408, 5.57], [6.818, 2.562, 8.143], [10.381, 5.476, 0.591], [5.868, 10.296, 4.325], [1.143, 3.476, 8.693], [10.224, 8.962, 7.877]], "O": [[5.847, 9.905, 8.983], [6.732, 6.492, 10.266], [2.509, 8.448, 0.184], [0.926, 4.208, 7.058], [4.586, 3.728, 5.66], [5.804, 7.378, 2.114], [7.443, 9.903, 0.593], [2.665, 10.134, 5.15], [2.484, 7.519, 4.574], [7.11, 6.463, 7.666], [9.526, 1.067, 0.495], [5.94, 0.137, 2.637], [6.305, 2.835, 3.82], [4.394, 3.094, 1.933], [2.384, 4.915, 4.756], [0.746, 8.133, 2.213], [3.37, 6.12, 2.373], [0.71, 5.051, 2.205], [1.546, 2.619, 1.989], [7.725, 8.325, 5.844], [3.42, 5.699, 6.869], [8.628, 7.241, 2.377], [7.587, 0.13, 4.717], [0.12, 4.171, 9.901], [4.903, 5.976, 4.424], [2.984, 6.445, 9.274], [1.389, 8.029, 8.024], [2.85, 3.881, 8.999], [7.908, 1.421, 8.888], [3.988, 0.469, 10.323], [0.362, 3.31, 4.314], [5.154, 5.081, 8.693], [3.707, 0.219, 7.549], [1.187, 1.827, 9.458], [1.356, 0.082, 1.026], [6.935, 2.552, 1.312], [8.329, 8.856, 8.398], [9.821, 9.866, 6.383], [0.5, 6.861, 10.233], [2.457, 2.087, 6.069], [0.169, 6.683, 4.193], [9.665, 7.23, 7.166], [0.122, 9.9, 9.257], [9.482, 9.155, 3.886], [5.215, 2.053, 8.609], [6.868, 2.666, 6.413], [4.842, 8.927, 4.568], [7.403, 4.101, 8.907], [8.681, 5.198, 0.848], [4.905, 1.146, 5.309], [6.097, 5.006, 2.26], [3.072, 9.264, 2.62], [9.37, 2.887, 2.258]], "Si": [[3.363, 0.786, 6.075], [6.669, 5.571, 8.966], [8.696, 9.544, 5.284], [3.605, 5.22, 8.473], [9.903, 7.742, 3.171], [0.391, 0.614, 10.255], [3.268, 8.903, 4.258], [0.344, 3.384, 2.705], [5.74, 2.654, 5.318], [4.932, 6.174, 2.77], [8.092, 7.657, 7.282], [1.786, 7.494, 9.538], [1.86, 9.115, 1.519], [4.682, 0.552, 8.843], [3.917, 5.153, 5.388], [5.911, 3.313, 2.286]], "Y": [[5.391, 9.375, 0.97], [8.695, 3.103, 0.047], [8.079, 0.81, 2.238], [3.001, 2.358, 0.538], [1.059, 6.504, 6.303]]}}, "run_times": ["a learned potential's quench at 7 K/ps in LAMMPS, 4 melts to a run, 4 runs (397 to 402 atoms): 3,700 to 3,757 s each on 4 vCPUs (AMD EPYC).", "a learned potential's quench of 6 small cells in LAMMPS (78 atoms): 205 s on 4 vCPUs (AMD EPYC).", "r²SCAN relaxation, 6 runs (78 to 83 atoms): 30 to 80 s each on 16 vCPUs (Intel Xeon).", "r²SCAN single point, 6 runs (78 to 83 atoms): 10 to 13 s each on 16 vCPUs (Intel Xeon).", "HSE06 single point, 6 runs (78 to 83 atoms): 24 to 31 s each on 16 vCPUs (Intel Xeon)."]}